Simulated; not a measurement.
{"property": "local vibrational modes of a defect", "host": "polar orthorhombic HfO₂", "formula": "HfO2", "defect": "C on a site of O paired with a vacancy of O", "symbol": "C_O–v_O", "charge": "-4", "space_group_of_the_host": "Pca2_1", "series": ["Local modes of C on a site of O paired with another defect, in polar orthorhombic HfO₂", "Local modes of C_O–v_O in polar orthorhombic HfO₂, by charge", "Local modes of C_O–v_O(-4) across hosts"], "method": "Every value is calculated by DFT, and not measured, in the plane-wave PAW program VASP 6.6.1, and is in the meta-GGA r²SCAN unless it's under another method's name. The cell has 96 sites, on the lattice of r²SCAN in our DFT code, with one mean-value k-point, a cutoff of 500 eV and the PAW files C_GW_new, Hf_sv_GW and O_GW_new. Its charge has a uniform background, and its forces no correction for that. Each run began with a rough one in PBEsol, from neutral atoms, whose mismatch in charge can set off a BRMIX warning there. The form and spin that it starts from were the lowest at this charge in HSE06, in a search of many sites, shapes and spins in our DFT code, on an earlier build, in which this charge is stable for some Fermi levels. That leaves out states whose carrier spreads into the host's bands. Such a search misses a lower form in about 4% of cases. r²SCAN relaxed that start, and moved the light atom (C#1) by ±0.02 Å along three axes. The other force constants began as the perfect supercell's in r²SCAN, with guessed springs for new bonds. Those that a local mode needs were then calculated, by further moves along it, until at least 95% of it lay along calculated moves. That analysis is by our own code. To compare methods, the screened hybrid HSE06 and the GGAs PBEsol and RPBE were each set to relax the defect in that cell, and to move it there along the highest of those modes, up to three (only the highest of a degenerate set), allowing for a small change in their shape. All keep that one lattice. Each method's own would change its values. There is no dispersion term, spin–orbit coupling, temperature or zero-point expansion of the lattice.", "lab_check": "For modes of heavier atoms, r²SCAN passed a check against 45 measured lines in semiconductors, with none in an oxide. It found no mode for one. Its harmonic values of the rest were 2.0% off on average and 9% at worst, and its changes between defects in one host were 8% off, with the right sign in 269 of the 270 that were over 3%. HSE06 was about 2% off, and PBEsol and RPBE 3 to 4% too low. Over both H and heavier atoms, 45 isotope shifts were 4.6% off. Most of the measured lines were read in abstracts, reviews and tables, and no mode in a gap of the host's bands was among them.", "known_error": "In 95 defects in oxides, nitrides and other crystals with wide gaps, a cell of about twice this size changed local modes by 0.5% on average and 2.6% at most, but for one that relaxed otherwise. A 2×2×2 k-mesh changed those of about 120 defects by 0.2% on average and 3% at most. Harder PAW files at 950 eV changed 115 defects' modes by 0.5% on average and 7% at most. Moving every atom changed three defects' by at most 0.2%. A mode near a band's edge can count as local in one cell and not in another, and one can be missed if it's weakly localised, above all in a gap, or if it lies mostly on a displaced neighbour. Under 1,000 cm⁻¹ HSE06's values, which come from its forces, are now and then rough. ", "definitions": "A local mode here lies outside the perfect crystal's phonon bands (over 1% above their top, or in a gap and 2.5% clear of them), and has at least 30% of its kinetic energy on the light atoms and their neighbours. The defect's other atoms may have modes of their own, which are given apart, and only where they were calculated and lie over 2% above the bands. The point group is that of the atoms within about 3 Å of the defect, to 0.05 Å. Modes that it makes degenerate are given as one, at their mean, since the cell's shape and its k-points can split them, and can lower the point group too. Wavenumbers are harmonic unless they're called anharmonic, and are for each element's commonest isotope. Whether a mode shows in infrared absorption or Raman scattering isn't calculated. A light atom's force constants and own wavenumbers are with every other atom held, along its three principal axes, and aren't lines of a spectrum. Its quartiles are those of the wavenumbers among which its kinetic energy along that axis is shared once all atoms move. Inside the host's bands these are rough, since they rest mostly on the perfect crystal's force constants, and are no sharp lines. A small v is a vacancy.", "structure_in_r²SCAN": {"shape": "One C lies 0.42 Å from a 3-fold site of O, with 4 Hf at 2.07 to 2.32 Å and 1 O at 2.67 Å. A 3-fold site of O is empty, 2.37 Å from the C. Of the host's other atoms, these have drawn together: Hf–Hf from 3.71 to 3.00 Å. Of the host's other atoms, these have drawn apart: O–Hf from 2.14 to 2.86 Å.", "point_group": "C1", "atoms_Å": {"C#1": "0.000 0.000 0.000", "Hf#2": "1.128 -1.501 0.874", "Hf#3": "-1.571 1.021 0.911", "Hf#4": "0.743 1.133 -1.588", "Hf#5": "-1.645 -1.117 -1.196"}, "largest_force_left_eV/Å": 0.008}, "electrons_in_r²SCAN": {"net_spin_μB": 0, "least_gap_within_one_spin_at_the_k_point_eV": 0.99, "energies_of_other_net_spins_above_it_unrelaxed_eV": {"2 μB": 0.68}}, "top_of_the_host's_phonon_bands_in_r²SCAN": "786 cm⁻¹, from the force constants of a perfect cell of 144 sites. Those lack the long-range field of the longest longitudinal optical waves, which may lie higher, or in a gap. Without that field a gap among the optical bands can also close, and a mode in it then isn't listed.", "local_modes": [{"r²SCAN_wavenumber_cm⁻¹": 844, "degeneracy": 1, "lies": "7% above the host's phonon bands", "motion": "It mainly stretches Hf#2–C#1.", "shares_of_its_kinetic_energy": {"C#1": 0.85}, "moves_for_a_longest_of_1": {"C#1": "-0.48 0.82 -0.31"}, "changes_of_bonds_with_those_moves": {"C#1–Hf#2": 1.01, "C#1–Hf#3": -0.65, "C#1–Hf#4": -0.52, "C#1–Hf#5": -0.11}, "isotopes_in_r²SCAN": [{"change": "¹³C in place of ¹²C at C#1", "wavenumber_cm⁻¹": 817, "shift_cm⁻¹": -27.5}], "by_method_cm⁻¹": {"r²SCAN": 844, "HSE06": 847, "PBEsol": 829, "RPBE": 798}, "methods'_range_as_%_of_their_mean": 5.9}], "light_atoms_in_r²SCAN": [{"atom": "C#1", "neighbours_Å": {"Hf#2": 2.071, "Hf#3": 2.084, "Hf#4": 2.088, "Hf#5": 2.321}, "principal_axes": [{"axis": "-0.49 0.82 -0.30", "force_constant_eV/Å²": 28.6, "own_wavenumber_cm⁻¹": 805, "quartiles_cm⁻¹": [840, 840, 840]}, {"axis": "-0.64 -0.11 0.76", "force_constant_eV/Å²": 22.8, "own_wavenumber_cm⁻¹": 718, "quartiles_cm⁻¹": [720, 770, 770]}, {"axis": "-0.59 -0.56 -0.58", "force_constant_eV/Å²": 9.36, "own_wavenumber_cm⁻¹": 461, "quartiles_cm⁻¹": [350, 450, 530]}]}], "bonds_by_method_Å": {"mean from C#1 to Hf#2, Hf#3 and Hf#4": {"r²SCAN": 2.081, "HSE06": 2.076, "PBEsol": 2.083, "RPBE": 2.093}}, "host_crystal": {"primitive_cell_Å": ["0.0000 5.0301 0.0000", "0.0000 0.0000 5.0588", "5.2461 0.0000 0.0000"], "supercell_matrices": {"96 sites": [[0, 0, 2], [1, 2, 0], [-2, 0, 1]]}}, "run_times": ["r²SCAN relaxation, force constants and local modes, in VASP, in the small cell (95 atoms): 5,888 s on 16 vCPUs (AMD EPYC).", "HSE06 relaxation and displacements, in VASP, in the small cell (95 atoms): 4,951 s on 32 vCPUs (Intel Xeon).", "PBEsol relaxation and displacements, in VASP, in the small cell (95 atoms): 956 s on 16 vCPUs (Intel Xeon).", "RPBE relaxation and displacements, in VASP, in the small cell (95 atoms): 1,196 s on 16 vCPUs (Intel Xeon).", "r²SCAN single point at another spin, in VASP, in the small cell (95 atoms): 196 s on 32 vCPUs (AMD EPYC)."]}